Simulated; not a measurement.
{"formula": "Y2NiGe4", "space_group": "Amm2", "property": "orbital make-up of the electronic states", "method": {"name": "r²SCAN, with Löwdin's projections of the states", "program": "our DFT code", "known_error": "In our tests on 61 crystals, our DFT code and VASP agreed within 0.05 eV on a centre and 1 point on a share nine times in ten, but another choice of orbitals often changes a share by 10 to 60% of itself, and typically moves a centre by 0.1 eV, or by 0.3 for an early metal's d and 0.7 for a metal's p."}, "notes": ["Our DFT code projects the states on free atoms' orbitals, made orthogonal by Löwdin's method, and our own script averages over energy, so counts and shares are approximate.", "A shell's centre is the mean energy of the middle 80% of its filled states, over all its element's atoms, and its marks are the means around their 10% and 90% points. Its count includes its share of the bonds, so a formally empty shell has one too.", "Energies are from the Fermi level, and states are counted down to −12 eV, or −17 for Y 4d, Ge 4s and Ge 4p. A shell may have gaps between its marks, so its centre is a mean and needn't be a level. Weight in a distant band can pull a mark far out, and the centre too.", "Densities of states are of both spins, and are converged to about 5%, except beside narrow peaks and in dips. Those at the Fermi level are averaged over about 0.1 eV, so beside a steep edge they take in its tail.", "The rest of the states lies in shells that aren't named, such as most elements' outer s, or in no orbital, as between the atoms. Most metals' empty p shells aren't projected on, so their neighbours' counts and shares take in part of that weight.", "The d shell of Y is wide enough to take in part of the neighbours' states, so its weight in the filled states and at the Fermi level can be too high."], "structure": {"cell": {"a": 4.022, "b": 4.078, "c": 16.454}, "sites": [["Y", "2a", 0, 0, 0], ["Y", "2b", 0.5, 0, 0.2135], ["Ni", "2a", 0, 0, 0.7939], ["Ge", "2a", 0, 0, 0.366], ["Ge", "2a", 0, 0, 0.6537], ["Ge", "2b", 0.5, 0, 0.56], ["Ge", "2b", 0.5, 0, 0.8649]], "relaxed_in": "r²SCAN", "starting_structure": "a guess, made by putting other elements into another crystal's structure, and relaxing or resizing it with learned potentials"}, "values": {"filled_shells": {"Y 4d": {"electrons_per_atom": 2.2, "centre_eV": -2.7, "lower_mark_eV": -8.5, "upper_mark_eV": -0.5}, "Ni 3d": {"electrons_per_atom": 8.9, "centre_eV": -2.44, "lower_mark_eV": -3.9, "upper_mark_eV": -1.0}, "Ge 4s": {"electrons_per_atom": 1.4, "centre_eV": -8.78, "lower_mark_eV": -11.2, "upper_mark_eV": -4.0}, "Ge 4p": {"electrons_per_atom": 2.8, "centre_eV": -3.14, "lower_mark_eV": -7.4, "upper_mark_eV": -0.9}}, "states_at_the_fermi_level_per_eV_per_atom": 0.32, "mean_states_per_eV_per_atom_in_ranges_from_the_fermi_level": {"−1.5 to 0 eV": 0.59, "−0.3 to 0 eV": 0.34, "0 to 0.3 eV": 0.33, "0 to 1.5 eV": 0.29}, "shares_at_the_fermi_level_percent": {"Ge 4p": 39, "Y 4d": 35, "Ni 3d": 16, "Ge 4s": 6, "the rest": 3}, "states_at_the_fermi_level_per_eV_per_atom_of_its_element": {"Y 4d": 0.39, "Ni 3d": 0.37, "Ge 4s": 0.031, "Ge 4p": 0.22}}, "ground_state": {"method": "r²SCAN", "program": "our DFT code", "energy_above_hull_meV_per_atom": 0, "magnetic_order": "none"}, "notes_on_the_results": {"notes": ["Within 1.5 eV of the Fermi level the density of states, per eV and atom and averaged over about 0.1 eV, is highest (0.88) at −1.00 eV. Within 1.5 eV of the Fermi level it is lowest (0.20) at +1.05 eV."]}, "run_times": {"this_property": ["Our DFT code, r²SCAN single point with density of states (7 atoms, 9×9×9 k-mesh, 4,624-point k-mesh for the density of states): 57 s on 16 vCPUs (AMD EPYC)."]}}